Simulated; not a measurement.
{"formula": "La2Pt8Sn", "space_group": "Amm2", "property": "Bader charges", "method": {"name": "r²SCAN, with Bader's analysis of the density", "program": "our DFT code", "known_error": "In our tests on over 100 crystals, our DFT code's and VASP's mean charges of an element differed by 0.01 e in the median, and by about 0.3 e at most, in perchlorates, where our DFT code's match a calculation with all the electrons."}, "notes": ["Sites are numbered by element in the order of the structure's list, and are given only where an element's atoms differ by 0.05 e or more.", "A Bader charge is not an oxidation state: in a salt it's usually smaller, and in an alloy it also counts how the atoms share the space.", "Our own script averages the atoms' charges, and gives any maximum of the density on a bond between two like atoms of a non-metal or metalloid to those atoms.", "Electrons between the atoms, as in an electride, count as an atom's unless the density has a maximum there.", "The values leave out spin–orbit coupling."], "values": {"mean_charges_e": {"La": 1.77, "Pt": -0.53, "Sn": 0.73}, "charges_of_unlike_sites_e": {"Pt1": -0.63, "Pt2": -0.94, "Pt3": -0.44, "Pt4": -0.51, "Pt5": -0.39}, "mean_basin_volumes_Å3": {"La": 20.6, "Pt": 19.9, "Sn": 18.1}}, "structure": {"cell": {"a": 4.326, "b": 18.047, "c": 5.606}, "sites": [["La", "4d", 0, 0.128, 0], ["Pt", "2a", 0, 0, 0.4412], ["Pt", "2b", 0.5, 0, 0.149], ["Pt", "4d", 0, 0.2039, 0.4844], ["Pt", "4e", 0.5, 0.1182, 0.455], ["Pt", "4e", 0.5, 0.2534, 0.2332], ["Sn", "2b", 0.5, 0, 0.7089]], "relaxed_in": "r²SCAN", "starting_structure": "a guess, made by putting other elements into a known structure and scaling its cell"}, "ground_state": {"method": "r²SCAN", "program": "our DFT code", "energy_above_hull_meV_per_atom": 27, "magnetic_order": "none"}, "run_times": {"this_property": ["Our DFT code, r²SCAN single point with Bader charges (11 atoms, 384 k-points): 67 s on 4 vCPUs (AMD EPYC)."]}}